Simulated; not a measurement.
{"series": "The (110) films of Cu (fcc), with Cl on the upper face", "what_changes": "the thickness", "about": "These values are gathered from the members' own records, and the series may have further members that aren't given here. A pair of members is compared in the methods that have both. The methods disagree on it if two put it in opposite orders, each by more than any stated margin, and it's otherwise too close to tell if one is within that margin. Signs are counted likewise. A percentage is null where the mean size is within the margin. Agreement between methods doesn't show that they're right.", "quantities": [{"quantity": "the ballistic conductance per area along [1-10], in 1/(fΩ m²)", "methods_and_checks": ["Plane-wave DFT in VASP, for perfect, free-standing cuts through the crystal, relaxed in r²SCAN, and scaled to each other method's lattice. The cover has one atom in every 2 repeats of the bare film, or 5.5 per nm². It's perfectly ordered, so it changes the bands but scatters nothing. Its atoms lie 4.4 Å apart, in rows that are 4.1 Å apart and run at 55° to [1-10] and 35° to [001]. Sizes are nominal. The ballistic conductance counts the open channels at 300 K, and isn't a resistivity. It hasn't been checked against measurements."], "members": [{"member": "0.76 nm, of Cu12Cl", "r²SCAN": 0.838, "PBEsol": 0.82, "RPBE": 0.817}, {"member": "1.14 nm, of Cu18Cl", "r²SCAN": 0.91, "PBEsol": 0.916, "RPBE": 0.873}], "agreement": {"margin": 0.04, "all methods": {"on_each_member's_sign": {"agree": 2, "disagree": 0}, "on_each_pair's_order": {"agree": 1, "disagree": 0}}, "PBEsol against r²SCAN": {"on_each_member's_sign": {"agree": 2, "disagree": 0}, "on_each_pair's_order": {"agree": 1, "disagree": 0}, "mean_difference": -0.006, "mean_absolute_difference_as_percent_of_the_mean_size": 1.4, "mean_absolute_difference_in_changes_between_members_as_percent_of_their_mean_size": 33.3}, "RPBE against r²SCAN": {"on_each_member's_sign": {"agree": 2, "disagree": 0}, "on_each_pair's_order": {"agree": 1, "disagree": 0}, "mean_difference": -0.029, "mean_absolute_difference_as_percent_of_the_mean_size": 3.3, "mean_absolute_difference_in_changes_between_members_as_percent_of_their_mean_size": 22.2}}}, {"quantity": "the ballistic conductance per area along [001], in 1/(fΩ m²)", "methods_and_checks": ["Plane-wave DFT in VASP, for perfect, free-standing cuts through the crystal, relaxed in r²SCAN, and scaled to each other method's lattice. The cover has one atom in every 2 repeats of the bare film, or 5.5 per nm². It's perfectly ordered, so it changes the bands but scatters nothing. Its atoms lie 4.4 Å apart, in rows that are 4.1 Å apart and run at 55° to [1-10] and 35° to [001]. Sizes are nominal. The ballistic conductance counts the open channels at 300 K, and isn't a resistivity. It hasn't been checked against measurements."], "members": [{"member": "0.76 nm, of Cu12Cl", "r²SCAN": 0.841, "PBEsol": 0.846, "RPBE": 0.796}, {"member": "1.14 nm, of Cu18Cl", "r²SCAN": 0.806, "PBEsol": 0.81, "RPBE": 0.767}], "agreement": {"margin": 0.03, "all methods": {"on_each_member's_sign": {"agree": 2, "disagree": 0}, "on_each_pair's_order": {"agree": 0, "disagree": 0, "too_close_to_tell": 1}}, "PBEsol against r²SCAN": {"on_each_member's_sign": {"agree": 2, "disagree": 0}, "on_each_pair's_order": {"agree": 1, "disagree": 0}, "mean_difference": 0.0045, "mean_absolute_difference_as_percent_of_the_mean_size": 0.5, "mean_absolute_difference_in_changes_between_members_as_percent_of_their_mean_size": 2.9}, "RPBE against r²SCAN": {"on_each_member's_sign": {"agree": 2, "disagree": 0}, "on_each_pair's_order": {"agree": 0, "disagree": 0, "too_close_to_tell": 1}, "mean_difference": -0.042, "mean_absolute_difference_as_percent_of_the_mean_size": 5.1, "mean_absolute_difference_in_changes_between_members_as_percent_of_their_mean_size": 17.1}}}, {"quantity": "the adsorption energy over half a molecule, in eV", "methods_and_checks": ["Plane-wave DFT in VASP, for perfect, free-standing cuts through the crystal, relaxed in r²SCAN, and scaled to each other method's lattice. The cover has one atom in every 2 repeats of the bare film, or 5.5 per nm². It's perfectly ordered, so it changes the bands but scatters nothing. Its atoms lie 4.4 Å apart, in rows that are 4.1 Å apart and run at 55° to [1-10] and 35° to [001]. Sizes are nominal. The ballistic conductance counts the open channels at 300 K, and isn't a resistivity. It hasn't been checked against measurements."], "members": [{"member": "0.76 nm, of Cu12Cl", "r²SCAN": -2.42, "PBEsol": -2.23, "RPBE": -1.92}, {"member": "1.14 nm, of Cu18Cl", "r²SCAN": -2.36, "PBEsol": -2.17, "RPBE": -1.86}], "agreement": {"margin": 0.03, "all methods": {"on_each_member's_sign": {"agree": 2, "disagree": 0}, "on_each_pair's_order": {"agree": 1, "disagree": 0}}, "PBEsol against r²SCAN": {"on_each_member's_sign": {"agree": 2, "disagree": 0}, "on_each_pair's_order": {"agree": 1, "disagree": 0}, "mean_difference": 0.19, "mean_absolute_difference_as_percent_of_the_mean_size": 7.9, "mean_absolute_difference_in_changes_between_members_as_percent_of_their_mean_size": 0.0}, "RPBE against r²SCAN": {"on_each_member's_sign": {"agree": 2, "disagree": 0}, "on_each_pair's_order": {"agree": 1, "disagree": 0}, "mean_difference": 0.5, "mean_absolute_difference_as_percent_of_the_mean_size": 20.9, "mean_absolute_difference_in_changes_between_members_as_percent_of_their_mean_size": 0.0}}}]}